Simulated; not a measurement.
{"formula": "SrCa19", "space_group": "P4/mmm", "property": "plasma frequency and Fermi velocity", "method": {"name": "r²SCAN", "program": "The DFT code and BoltzTraP2 26.3.1", "known_error": "In our tests on 28 metals, its plasma frequencies missed the measured ones by 13% in the median and were mostly too high, most of all in the magnets Fe and FeSn, at 1.7 and 2.6 times the measured."}, "notes": ["BoltzTraP2 interpolated the bands from 8330 irreducible k-points. The sums over the Fermi surface are at 300 K, without spin–orbit coupling. The plasma frequency is Drude's, unscreened. All electrons are taken to have one mean free path λ, which isn't calculated. Correlations that make electrons heavier are left out."], "values": {"plasma_frequency_eV": 3.84, "rms_fermi_velocity_1e5_m_per_s": 4.35, "resistivity_times_mean_free_path_1e-16_ohm_m2": 15.6, "lowest_plasma_frequency_eV": 3.65, "highest_plasma_frequency_eV": 3.93, "resistivity_times_mean_free_path_along_best_axis_1e-16_ohm_m2": 15.0, "resistivity_times_mean_free_path_along_worst_axis_1e-16_ohm_m2": 17.0}, "structure": {"cell": {"a": 5.591, "c": 28.009}, "sites": [["Sr", "1a", 0, 0, 0], ["Ca", "1c", 0.5, 0.5, 0], ["Ca", "2e", 0, 0.5, 0.5], ["Ca", "2g", 0, 0, 0.2031], ["Ca", "2g", 0, 0, 0.4011], ["Ca", "2h", 0.5, 0.5, 0.2035], ["Ca", "2h", 0.5, 0.5, 0.401], ["Ca", "4i", 0, 0.5, 0.1043], ["Ca", "4i", 0, 0.5, 0.3022]], "relaxed_in": "r²SCAN", "starting_structure": "a guess, made by putting other elements into another crystal's structure, and relaxing or resizing it with learned potentials"}, "ground_state": {"method": "r²SCAN", "program": "dft", "energy_above_hull_meV_per_atom": 3, "magnetic_order": "none"}, "notes_on_the_results": {"notes": ["The plasma frequency is 3.93 eV in the ab plane and 3.65 along c, with a root mean square of 3.84. On their own k-mesh, these sums have 1.30 states per eV and atom at the Fermi level.", "The resistivity times λ is 15.0 × 10⁻¹⁶ Ω m² in the ab plane and 17.0 along c, with a harmonic mean of 15.6."]}, "run_times": {"this_property": ["r²SCAN single point with band energies, 23 runs (20 atoms, 50 k-points): from 15 s (bands at 20 k-points) to 3.8 min (bands at 1,190 k-points) on 16 vCPUs (AMD EPYC), summing to 52 min.", "BoltzTraP2, band interpolation and Boltzmann transport, 7 runs (20 atoms, 23 bands): from 3 s (20 irreducible k-points) to 82 s (3,125 irreducible k-points) on 4 vCPUs (AMD EPYC), summing to 2.0 min.", "BoltzTraP2, band interpolation and Boltzmann transport (20 atoms, 23 bands, 8,330 irreducible k-points): 6.5 min on 32 vCPUs (AMD EPYC).", "Together these used 18 vCPU-hours."]}}